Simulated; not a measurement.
{"formula": "Cs2HfSeS2", "space_group": "Cmcm", "property": "effective masses", "method": {"name": "r²SCAN+rVV10 without spin–orbit coupling or phonons, as the bare bands' conductivity masses, averaged over each edge's carriers at 300 K", "program": "The DFT code and BoltzTraP2 26.3.1", "known_error": "In our tests against HSE06 with spin–orbit coupling, r²SCAN's mean masses were 8% off for the electrons of 12 semiconductors and 13% off for the holes of nine, which were mostly too light."}, "notes": ["A carrier's mass is the harmonic mean over directions.", "The distance to the next band is the least at one k-point, among the states within 0.1 eV of the edge.", "Coordinates of k are in the reciprocal axes of the conventional cell.", "The remaining notes are on the crystal's structure and ground state.", "The gap in r²SCAN+rVV10 is typically 20 to 30% too narrow, by our tests."], "values": {"electron_mass_mₑ": 0.74, "electron_masses_by_direction_mₑ": {"along c": 0.28, "along a": 2.4, "along b": 10}, "electron_density_of_states_mass_mₑ": 1.6, "effective_density_of_conduction_states_at_300_K_per_cm3": 4.9e+19, "conduction_bottom_at": "zone-boundary point k = (1, 0, 0)", "distance_to_the_next_conduction_band_eV": 0.87, "hole_mass_mₑ": 0.94, "hole_masses_by_direction_mₑ": {"along c": 0.48, "along b": 0.94, "along a": 23}, "hole_density_of_states_mass_mₑ": 1.7, "effective_density_of_valence_states_at_300_K_per_cm3": 5.5e+19, "valence_top_at": "zone-boundary point k = (1, 0, 0)", "distance_to_the_next_valence_band_eV": 0.12}, "structure": {"cell": {"a": 12.585, "b": 9.428, "c": 6.8}, "sites": [["Cs", "8g", 0.1582, 0.1675, 0.25], ["Hf", "4c", 0, 0.5763, 0.25], ["Se", "4c", 0, 0.8393, 0.25], ["S", "8e", 0.3658, 0, 0]], "relaxed_in": "r²SCAN+rVV10", "starting_structure": "a guess, made by putting other elements into another crystal's structure, and relaxing or resizing it with learned potentials"}, "ground_state": {"method": "r²SCAN+rVV10", "program": "dft", "energy_above_hull_meV_per_atom": 0, "magnetic_order": "none"}, "run_times": {"this_property": ["r²SCAN+rVV10 single point with band energies, 5 runs (12 atoms, 24 k-points): from 9 s (bands at 32 k-points) to 26 s (bands at 146 k-points) on 16 vCPUs (AMD EPYC), summing to 94 s.", "BoltzTraP2, band interpolation and Boltzmann transport (12 atoms, 5 bands, 398 irreducible k-points): 3 s on 4 vCPUs (Intel Xeon).", "Together these used 25 vCPU-minutes."]}}